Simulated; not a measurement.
{"property": "local vibrational modes of a defect", "host": "polar orthorhombic HfO₂", "formula": "HfO2", "defect": "N on a site of O paired with Si on a site of Hf", "symbol": "N_O–Si_Hf", "charge": "+3", "space_group_of_the_host": "Pca2_1", "series": ["Local modes of N on a site of O paired with another defect, in polar orthorhombic HfO₂", "Local modes of N_O–Si_Hf in polar orthorhombic HfO₂, by charge", "Local modes of N_O–Si_Hf(+3) across hosts"], "method": "Every value is calculated by DFT, and not measured, in the plane-wave PAW program VASP 6.6.1, and is in the meta-GGA r²SCAN unless it's under another method's name. The cell has 96 sites, on the lattice of r²SCAN in our DFT code, with one mean-value k-point, a cutoff of 500 eV and the PAW files Hf_sv_GW, N_GW_new, O_GW_new and Si. Its charge has a uniform background, and its forces no correction for that. Each run began with a rough one in PBEsol, from neutral atoms, whose mismatch in charge can set off a BRMIX warning there. The form and spin that it starts from were the lowest at this charge in HSE06, in a search of many sites, shapes and spins in our DFT code, on an earlier build, in which this charge is stable for some Fermi levels. That leaves out states whose carrier spreads into the host's bands. Such a search misses a lower form in about 4% of cases. r²SCAN relaxed that start, and moved each light atom (N#2 and Si#1) by ±0.02 Å along three axes. The other force constants began as the perfect supercell's in r²SCAN, with guessed springs for new bonds. Those that a local mode needs were then calculated, by further moves along it, until at least 95% of it lay along calculated moves. That analysis is by our own code. To compare methods, the screened hybrid HSE06 and the GGAs PBEsol and RPBE were each set to relax the defect in that cell, and to move it there along the highest of those modes, up to three (only the highest of a degenerate set), allowing for a small change in their shape. All keep that one lattice. Each method's own would change its values. There is no dispersion term, spin–orbit coupling, temperature or zero-point expansion of the lattice.", "lab_check": "For modes of heavier atoms, r²SCAN passed a check against 45 measured lines in semiconductors, with none in an oxide. It found no mode for one. Its harmonic values of the rest were 2.0% off on average and 9% at worst, and its changes between defects in one host were 8% off, with the right sign in 269 of the 270 that were over 3%. HSE06 was about 2% off, and PBEsol and RPBE 3 to 4% too low. Over both H and heavier atoms, 45 isotope shifts were 4.6% off. Most of the measured lines were read in abstracts, reviews and tables, and no mode in a gap of the host's bands was among them.", "known_error": "In 95 defects in oxides, nitrides and other crystals with wide gaps, a cell of about twice this size changed local modes by 0.5% on average and 2.6% at most, but for one that relaxed otherwise. A 2×2×2 k-mesh changed those of about 120 defects by 0.2% on average and 3% at most. Harder PAW files at 950 eV changed 115 defects' modes by 0.5% on average and 7% at most. Moving every atom changed three defects' by at most 0.2%. A mode near a band's edge can count as local in one cell and not in another, and one can be missed if it's weakly localised, above all in a gap, or if it lies mostly on a displaced neighbour. Under 1,000 cm⁻¹ HSE06's values, which come from its forces, are now and then rough. ", "definitions": "A local mode here lies outside the perfect crystal's phonon bands (over 1% above their top, or in a gap and 2.5% clear of them), and has at least 30% of its kinetic energy on the light atoms and their neighbours. The defect's other atoms may have modes of their own, which are given apart, and only where they were calculated and lie over 2% above the bands. The point group is that of the atoms within about 3 Å of the defect, to 0.05 Å. Modes that it makes degenerate are given as one, at their mean, since the cell's shape and its k-points can split them, and can lower the point group too. Wavenumbers are harmonic unless they're called anharmonic, and are for each element's commonest isotope. Whether a mode shows in infrared absorption or Raman scattering isn't calculated. A light atom's force constants and own wavenumbers are with every other atom held, along its three principal axes, and aren't lines of a spectrum. Its quartiles are those of the wavenumbers among which its kinetic energy along that axis is shared once all atoms move. Inside the host's bands these are rough, since they rest mostly on the perfect crystal's force constants, and are no sharp lines. A small v is a vacancy.", "structure_in_r²SCAN": {"shape": "One Si lies 0.81 Å from a 7-fold site of Hf, with 4 O at 1.69 to 1.80 Å and 1 N at 1.81 Å. One N lies between the sites, with 2 O at 1.46 to 1.47 Å and 1 Si at 1.81 Å. A 3-fold site of O is empty, 2.70 Å from the Si and 1.65 Å from the N. Those two atoms are 1.81 Å apart.", "point_group": "C1", "atoms_Å": {"Si#1": "0.000 0.000 0.000", "N#2": "0.443 1.749 0.140", "O#3": "0.685 1.879 1.576", "O#4": "1.773 1.802 -0.488", "O#5": "-1.168 -0.273 1.196", "O#6": "1.087 -0.590 -1.195", "O#7": "-1.341 -0.132 -1.175", "O#8": "1.228 -0.591 1.182"}, "largest_force_left_eV/Å": 0.006}, "electrons_in_r²SCAN": {"net_spin_μB": 0, "least_gap_within_one_spin_at_the_k_point_eV": 4.03, "energies_of_other_net_spins_above_it_unrelaxed_eV": {"2 μB": 3.94}}, "top_of_the_host's_phonon_bands_in_r²SCAN": "786 cm⁻¹, from the force constants of a perfect cell of 144 sites. Those lack the long-range field of the longest longitudinal optical waves, which may lie higher, or in a gap. Without that field a gap among the optical bands can also close, and a mode in it then isn't listed.", "local_modes": [{"r²SCAN_wavenumber_cm⁻¹": 958, "degeneracy": 1, "lies": "22% above the host's phonon bands", "shares_of_its_kinetic_energy": {"N#2": 0.62, "O#4": 0.16, "O#3": 0.14, "Si#1": 0.06}, "moves_for_a_longest_of_1": {"Si#1": "-0.03 -0.22 0.01", "N#2": "0.73 0.57 0.38", "O#3": "-0.23 -0.09 -0.38", "O#4": "-0.45 -0.17 0.01", "O#5": "0.04 0.04 -0.05", "O#6": "-0.02 0.04 0.03"}, "changes_of_bonds_with_those_moves": {"N#2–O#3": -0.96, "N#2–O#4": -0.94, "Si#1–N#2": 0.98, "Si#1–O#5": -0.13}, "isotopes_in_r²SCAN": [{"change": "¹⁵N in place of ¹⁴N at N#2", "wavenumber_cm⁻¹": 938, "shift_cm⁻¹": -19.8}, {"change": "³⁰Si in place of ²⁸Si at Si#1", "wavenumber_cm⁻¹": 956, "shift_cm⁻¹": -1.9}], "by_method_cm⁻¹": {"r²SCAN": 958, "HSE06": 1023, "PBEsol": 947, "RPBE": 927}, "methods'_range_as_%_of_their_mean": 9.9}, {"r²SCAN_wavenumber_cm⁻¹": 845, "degeneracy": 1, "lies": "7% above the host's phonon bands", "shares_of_its_kinetic_energy": {"O#5": 0.4, "Si#1": 0.32, "O#6": 0.08}, "moves_for_a_longest_of_1": {"Si#1": "0.47 0.05 -0.49", "N#2": "0.15 -0.03 -0.07", "O#3": "-0.02 0.02 0.04", "O#4": "-0.14 -0.02 0.05", "O#5": "-0.62 -0.23 0.75", "O#6": "-0.25 0.09 0.36", "O#7": "-0.11 0.00 -0.11", "O#8": "0.03 -0.04 0.05"}, "changes_of_bonds_with_those_moves": {"N#2–O#4": -0.31, "Si#1–N#2": -0.12, "Si#1–O#5": 1.67, "Si#1–O#6": -1.06, "Si#1–O#7": 0.19}, "isotopes_in_r²SCAN": [{"change": "³⁰Si in place of ²⁸Si at Si#1", "wavenumber_cm⁻¹": 836, "shift_cm⁻¹": -8.8}, {"change": "¹⁸O in place of ¹⁶O at O#5", "wavenumber_cm⁻¹": 828, "shift_cm⁻¹": -16.9}], "by_method_cm⁻¹": {"r²SCAN": 845, "HSE06": 865, "PBEsol": 820, "RPBE": 819}, "methods'_range_as_%_of_their_mean": 5.6}], "light_atoms_in_r²SCAN": [{"atom": "N#2", "neighbours_Å": {"O#3": 1.462, "O#4": 1.471, "Si#1": 1.809}, "principal_axes": [{"axis": "-0.70 -0.62 -0.34", "force_constant_eV/Å²": 33.1, "own_wavenumber_cm⁻¹": 802, "quartiles_cm⁻¹": [490, 960, 960]}, {"axis": "-0.59 0.78 -0.22", "force_constant_eV/Å²": 18.8, "own_wavenumber_cm⁻¹": 604, "quartiles_cm⁻¹": [450, 670, 720]}, {"axis": "-0.40 -0.05 0.91", "force_constant_eV/Å²": 15.9, "own_wavenumber_cm⁻¹": 555, "quartiles_cm⁻¹": [340, 590, 700]}]}, {"atom": "Si#1", "neighbours_Å": {"O#5": 1.694, "O#6": 1.72, "O#7": 1.788, "O#8": 1.804, "N#2": 1.809}, "principal_axes": [{"axis": "-0.70 -0.13 0.70", "force_constant_eV/Å²": 41.0, "own_wavenumber_cm⁻¹": 632, "quartiles_cm⁻¹": [410, 600, 850]}, {"axis": "0.17 0.92 0.34", "force_constant_eV/Å²": 30.9, "own_wavenumber_cm⁻¹": 548, "quartiles_cm⁻¹": [300, 480, 720]}, {"axis": "-0.69 0.36 -0.63", "force_constant_eV/Å²": 22.8, "own_wavenumber_cm⁻¹": 471, "quartiles_cm⁻¹": [360, 440, 530]}]}], "bonds_by_method_Å": {"mean from N#2 to O#3 and O#4": {"r²SCAN": 1.467, "HSE06": 1.44, "PBEsol": 1.456, "RPBE": 1.475}, "mean from Si#1 to O#5 and O#6": {"r²SCAN": 1.707, "HSE06": 1.699, "PBEsol": 1.719, "RPBE": 1.724}}, "host_crystal": {"primitive_cell_Å": ["0.0000 5.0301 0.0000", "0.0000 0.0000 5.0588", "5.2461 0.0000 0.0000"], "supercell_matrices": {"96 sites": [[0, 0, 2], [1, 2, 0], [-2, 0, 1]]}}, "run_times": ["r²SCAN relaxation, force constants and local modes, in VASP, in the small cell (96 atoms): 2,512 s on 32 vCPUs (AMD EPYC).", "HSE06 relaxation and displacements, in VASP, in the small cell (96 atoms): 13,726 s on 32 vCPUs (AMD EPYC).", "PBEsol relaxation and displacements, in VASP, in the small cell (96 atoms): 912 s on 16 vCPUs (AMD EPYC).", "RPBE relaxation and displacements, in VASP, in the small cell (96 atoms): 1,308 s on 16 vCPUs (AMD EPYC).", "r²SCAN single point at another spin, in VASP, in the small cell (96 atoms): 203 s on 32 vCPUs (AMD EPYC)."]}